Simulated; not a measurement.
{"title": "Ordered monolayers of R–PO(OH)₂ (R = butyl) on bare W(110)", "method": "Plane-wave PAW DFT in VASP 6.6.1, at 0 K with no vibrations. rev-vdW-DF2 relaxed the structures, and r²SCAN+rVV10, optB88-vdW and BEEF-vdW are single points on those. The three vdW-DFs use VASP's recommended PAW datasets at 500 eV, and r²SCAN+rVV10 harder ones at 600 eV. The single points have real-space projectors, a dipole correction and on a metal a finer mesh of k-points than the relaxations. Smearing is Gaussian, of 0.15 eV on a metal and otherwise 0.03, and energies are extrapolated to none. At each density, rigid molecules with extended chains were packed from random starts, the learned potential PET-MAD-S with D3 relaxed and varied the best of those, and DFT relaxed the lowest few. The free molecule is the lowest of up to four conformers, with its chain extended.", "known_errors": "This kind of calculation missed our marks against measured monolayers, each of which was compared at its measured density, or else at the one with the lowest energy per molecule. For 33 layers the change of work function was off by 0.5 to 0.6 eV (69 to 87%, by the functional), mostly too negative, which is about as poor as guessing one value. Only 8 of those were measured from a clean face, and there rev-vdW-DF2 was off by 0.4 eV (56%). The tilts of 22 were off by 23° (109%), mostly too large. The thicknesses of 13 were off by 18%, and the densities of 18 by 19%, both mostly too small. The energies are unchecked. A second, harder search of 55 random layers found a packing over 0.1 eV lower for 3 of them, by up to 0.3 eV (16%). It moved their changes of work function, which depend strongly on the packing, by about 0.14 eV (12%) on average, and by up to 1.6 eV. Finer k-points moved 16 layers' energies by at most 0.02 eV (0.3% on average). The layer is a perfect crystal with at most three molecules in its cell, on a flat face. So small a cell can space the heads unevenly, which overstates a layer's crowding. A real layer has disordered chains, domains and pinholes, and may rebuild the face, as thiolates do on Cu, Ag and Au by binding adatoms. The search started from the stated form of the head, with acidic protons free to move, so another form may be lower. No barrier to forming the layer, or to its falling apart, was calculated. The energies leave out the entropy that a gas loses on binding, and any solvent, so they don't by themselves say which density forms. ", "face": {"name": "bare W(110)", "made": "The slab was cut from the bulk crystal, with 4 atomic layers. The lowest 2 are held at the bulk's places. It keeps the lattice constants of r²SCAN+rVV10, and was relaxed again in each layer's own cell."}, "molecule": {"formula": "C₄H₁₁O₃P", "smiles": "OP(=O)(O)CCCC", "R": "butyl"}, "equation": "R–PO(OH)₂ → RPO₃* + H₂", "notation": "* marks what is on the face, and a negative energy is downhill from the clean face and the gas. A tilt is from the face's normal, and the thickness runs from the clean face's highest atom to each molecule's highest, both other than H, and is averaged over the cell's molecules. The change of work function is that of the vacuum level over the face, against that under the slab.", "layers": [{"molecules_per_nm²": 4.72, "area_per_molecule_Å²": 21.2, "molecules_in_the_cell": 1, "k_points": "9×10", "energy_of_the_equation_per_molecule_eV": {"rev-vdW-DF2": -3.66, "r²SCAN+rVV10": -3.84, "optB88-vdW": -3.91, "BEEF-vdW": -3.15}, "energy_per_area_in_rev-vdW-DF2_eV_per_nm²": -17.2, "change_of_work_function_eV": {"rev-vdW-DF2": -1.74, "r²SCAN+rVV10": -1.76, "optB88-vdW": -1.68, "BEEF-vdW": -1.6}, "work_function_of_the_clean_slab_eV": {"rev-vdW-DF2": 5.09, "r²SCAN+rVV10": 5.02, "optB88-vdW": 5.07, "BEEF-vdW": 5.07}, "tilt_of_each_tail_degrees": [40], "thickness_Å": 7.2, "gauche_bonds_within_the_cell's_tails": 0, "each_molecule's_bonds_to_the_face_Å": ["O–W 2.04, O–W 2.05, O–W 2.07"], "packings_relaxed_with_the_potential": 72, "DFT's_other_packings_above_it_eV_per_molecule": [0.07, 0.08]}, {"molecules_per_nm²": 4.04, "area_per_molecule_Å²": 24.7, "molecules_in_the_cell": 2, "k_points": "5×8", "energy_of_the_equation_per_molecule_eV": {"rev-vdW-DF2": -3.63, "r²SCAN+rVV10": -3.82, "optB88-vdW": -3.86, "BEEF-vdW": -3.21}, "energy_per_area_in_rev-vdW-DF2_eV_per_nm²": -14.7, "change_of_work_function_eV": {"rev-vdW-DF2": -1.73, "r²SCAN+rVV10": -1.79, "optB88-vdW": -1.67, "BEEF-vdW": -1.59}, "work_function_of_the_clean_slab_eV": {"rev-vdW-DF2": 5.07, "r²SCAN+rVV10": 5.02, "optB88-vdW": 5.07, "BEEF-vdW": 5.07}, "tilt_of_each_tail_degrees": [39, 40], "thickness_Å": 7.2, "gauche_bonds_within_the_cell's_tails": 0, "each_molecule's_bonds_to_the_face_Å": ["O–W 2.06, O–W 2.07, O–W 2.07", "O–W 2.06, O–W 2.06, O–W 2.07"], "packings_relaxed_with_the_potential": 78, "DFT's_other_packings_above_it_eV_per_molecule": [0.0, 0.13]}, {"molecules_per_nm²": 3.54, "area_per_molecule_Å²": 28.3, "molecules_in_the_cell": 1, "k_points": "8×8", "energy_of_the_equation_per_molecule_eV": {"rev-vdW-DF2": -3.6, "r²SCAN+rVV10": -3.79, "optB88-vdW": -3.85, "BEEF-vdW": -3.17}, "energy_per_area_in_rev-vdW-DF2_eV_per_nm²": -12.7, "change_of_work_function_eV": {"rev-vdW-DF2": -1.56, "r²SCAN+rVV10": -1.62, "optB88-vdW": -1.5, "BEEF-vdW": -1.43}, "work_function_of_the_clean_slab_eV": {"rev-vdW-DF2": 5.11, "r²SCAN+rVV10": 5.02, "optB88-vdW": 5.06, "BEEF-vdW": 5.06}, "tilt_of_each_tail_degrees": [69], "thickness_Å": 5.9, "gauche_bonds_within_the_cell's_tails": 0, "each_molecule's_bonds_to_the_face_Å": ["O–W 2.06, O–W 2.07, O–W 2.08"], "packings_relaxed_with_the_potential": 78, "DFT's_other_packings_above_it_eV_per_molecule": [0.08, 0.25]}], "between_the_densities": {"molecules_per_nm²_with_the_lowest_energy_per_molecule": {"rev-vdW-DF2": 4.72, "r²SCAN+rVV10": 4.72, "optB88-vdW": 4.72, "BEEF-vdW": 4.04}, "one_density_is_within_0.05_eV_of_the_lowest_in_every_method": true, "energy_of_each_added_molecule_eV": {"from 3.54 to 4.04 per nm²": {"rev-vdW-DF2": -3.8, "r²SCAN+rVV10": -4.1, "optB88-vdW": -3.9, "BEEF-vdW": -3.5}, "from 4.04 to 4.72 per nm²": {"rev-vdW-DF2": -3.8, "r²SCAN+rVV10": -3.9, "optB88-vdW": -4.2, "BEEF-vdW": -2.8}}, "note": "An added molecule's energy is a small difference between two layers, which magnifies their errors several times."}, "structure_of_one_layer": {"molecules_per_nm²": 4.72, "cell_Å": [[0.913, 5.162, 0.0], [-3.65, 2.581, 0.0], [0.0, 0.0, 36.0]], "atoms_Å": ["W -2.74 3.87 1.00 held", "W -1.83 5.16 3.24 held", "W -1.82 1.29 5.47", "W -0.90 2.57 7.69", "W 0.00 3.87 1.00 held", "W 0.00 0.00 3.24 held", "W -2.74 3.87 5.48", "W -1.83 5.16 7.73", "W -1.83 1.29 1.00 held", "W -0.91 2.58 3.24 held", "W 0.00 3.87 5.47", "W -3.65 2.59 7.73", "O -1.96 4.94 9.76", "P -2.17 3.47 10.25", "O -0.97 2.63 9.75", "O -3.48 2.77 9.76", "C -2.21 3.51 12.04", "C -1.02 4.26 12.67", "C -1.14 4.32 14.19", "C 0.02 5.09 14.84", "H -2.26 2.46 12.39", "H -3.17 3.99 12.32", "H -0.97 5.28 12.24", "H -0.08 3.77 12.37", "H -2.10 4.80 14.46", "H -1.18 3.30 14.60", "H 0.99 4.61 14.63", "H -0.10 5.14 15.94", "H 0.07 6.12 14.47"]}, "run_times": ["rev-vdW-DF2 relaxation of a molecule in VASP, with the learned potential PET-MAD-S choosing the steps, 4 runs (19 atoms): 325 to 1,616 s each on 32 vCPUs (AMD EPYC).", "single points of a molecule in VASP, in rev-vdW-DF2, optB88-vdW, BEEF-vdW (19 atoms): 177 s on 32 vCPUs (Intel Xeon).", "single points of a molecule in VASP, in r²SCAN+rVV10 (19 atoms): 283 s on 32 vCPUs (AMD EPYC).", "rev-vdW-DF2 relaxation of a molecule in VASP, with the learned potential PET-MAD-S choosing the steps (2 atoms): 160 s on 8 vCPUs (AMD EPYC).", "single points of a molecule in VASP, in rev-vdW-DF2, optB88-vdW, BEEF-vdW (2 atoms): 206 s on 8 vCPUs (AMD EPYC).", "single points of a molecule in VASP, in r²SCAN+rVV10 (2 atoms): 183 s on 8 vCPUs (AMD EPYC).", "search over packings with the learned potential PET-MAD-S and D3, 2 runs (29 to 33 atoms): 135 to 156 s each on 16 vCPUs (AMD EPYC, Intel Xeon).", "rev-vdW-DF2 relaxation in VASP, with the learned potential PET-MAD-S choosing the steps, 14 runs (12 to 33 atoms): 529 to 3,981 s each on 16 vCPUs (AMD EPYC, Intel Xeon).", "single points in VASP, in rev-vdW-DF2, optB88-vdW, BEEF-vdW, 8 runs (12 to 33 atoms): 1,329 to 3,526 s each on 16 vCPUs (AMD EPYC, Intel Xeon).", "single points in VASP, in r²SCAN+rVV10, 6 runs (12 to 62 atoms): 2,340 to 11,023 s each on 32 vCPUs (AMD EPYC).", "single points in VASP, in rev-vdW-DF2, with spin, 2 runs (29 to 33 atoms): 671 to 744 s each on 16 vCPUs (AMD EPYC).", "search over packings with the learned potential PET-MAD-S and D3 (62 atoms): 399 s on 32 vCPUs (AMD EPYC).", "rev-vdW-DF2 relaxation in VASP, with the learned potential PET-MAD-S choosing the steps, 3 runs (62 atoms): 2,739 to 13,754 s each on 32 vCPUs (AMD EPYC).", "single points in VASP, in rev-vdW-DF2, optB88-vdW, BEEF-vdW, 2 runs (62 atoms): 3,321 to 3,596 s each on 32 vCPUs (AMD EPYC, Intel Xeon).", "single points in VASP, in rev-vdW-DF2, with spin (62 atoms): 1,327 s on 32 vCPUs (AMD EPYC)."]}